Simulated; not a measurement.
{"property": "local vibrational modes of a defect", "host": "Hf₀.₅Zr₀.₅O₂ in hafnia's polar orthorhombic form, with Hf and Zr in alternate (001) planes", "formula": "HfZrO4", "defect": "C on a site of O paired with La on a site of Zr", "symbol": "C_O–La_Zr", "charge": "0", "space_group_of_the_host": "Pc", "series": ["Local modes of C on a site of O paired with another defect, in Hf₀.₅Zr₀.₅O₂ in hafnia's polar orthorhombic form, with Hf and Zr in alternate (001) planes", "Local modes of C_O–La_Zr in Hf₀.₅Zr₀.₅O₂ in hafnia's polar orthorhombic form, with Hf and Zr in alternate (001) planes, by charge", "Local modes of C_O–La_Zr(0) across hosts"], "method": "Every value is calculated by DFT, and not measured, in the plane-wave PAW program VASP 6.6.1, and is in the meta-GGA r²SCAN unless it's under another method's name. The cell has 96 sites, on the lattice of r²SCAN in our DFT code, with one mean-value k-point, a cutoff of 500 eV and the PAW files C_GW_new, Hf_sv_GW, La_GW, O_GW_new and Zr_sv_GW. Each run began with a rough one in PBEsol. The form and spin that it starts from were the lowest at this charge in HSE06, in a search of many sites, shapes and spins in our DFT code, on an earlier build, in which this charge is stable for some Fermi levels. That leaves out states whose carrier spreads into the host's bands. Such a search misses a lower form in about 4% of cases. r²SCAN relaxed that start, and moved the light atom (C#1) by ±0.02 Å along three axes. The other force constants began as the perfect supercell's in r²SCAN, with guessed springs for new bonds. Those that a local mode needs were then calculated, by further moves along it, until at least 95% of it lay along calculated moves. That analysis is by our own code. To compare methods, the screened hybrid HSE06 and the GGAs PBEsol and RPBE were each set to relax the defect in that cell, and to move it there along the highest of those modes, up to three (only the highest of a degenerate set), allowing for a small change in their shape. All keep that one lattice. Each method's own would change its values. There is no dispersion term, spin–orbit coupling, temperature or zero-point expansion of the lattice.", "lab_check": "For modes of heavier atoms, r²SCAN passed a check against 45 measured lines in semiconductors, with none in an oxide. It found no mode for one. Its harmonic values of the rest were 2.0% off on average and 9% at worst, and its changes between defects in one host were 8% off, with the right sign in 269 of the 270 that were over 3%. HSE06 was about 2% off, and PBEsol and RPBE 3 to 4% too low. Over both H and heavier atoms, 45 isotope shifts were 4.6% off. Most of the measured lines were read in abstracts, reviews and tables, and no mode in a gap of the host's bands was among them.", "known_error": "In 95 defects in oxides, nitrides and other crystals with wide gaps, a cell of about twice this size changed local modes by 0.5% on average and 2.6% at most, but for one that relaxed otherwise. A 2×2×2 k-mesh changed those of about 120 defects by 0.2% on average and 3% at most. Harder PAW files at 950 eV changed 115 defects' modes by 0.5% on average and 7% at most. Moving every atom changed three defects' by at most 0.2%. A mode near a band's edge can count as local in one cell and not in another, and one can be missed if it's weakly localised, above all in a gap, or if it lies mostly on a displaced neighbour. Under 1,000 cm⁻¹ HSE06's values, which come from its forces, are now and then rough. ", "definitions": "A local mode here lies outside the perfect crystal's phonon bands (over 1% above their top, or in a gap and 2.5% clear of them), and has at least 30% of its kinetic energy on the light atoms and their neighbours. The defect's other atoms may have modes of their own, which are given apart, and only where they were calculated and lie over 2% above the bands. The point group is that of the atoms within about 3 Å of the defect, to 0.05 Å. Modes that it makes degenerate are given as one, at their mean, since the cell's shape and its k-points can split them, and can lower the point group too. Wavenumbers are harmonic unless they're called anharmonic, and are for each element's commonest isotope. Whether a mode shows in infrared absorption or Raman scattering isn't calculated. A light atom's force constants and own wavenumbers are with every other atom held, along its three principal axes, and aren't lines of a spectrum. Its quartiles are those of the wavenumbers among which its kinetic energy along that axis is shared once all atoms move. Inside the host's bands these are rough, since they rest mostly on the perfect crystal's force constants, and are no sharp lines. A small v is a vacancy.", "notes": ["In the search this charge was stable over less than 0.15 eV of Fermi levels in HSE06, so it may not occur in equilibrium."], "structure_in_r²SCAN": {"shape": "One C lies 0.81 Å from a 3-fold site of O, with 1 O at 1.44 Å, 1 Hf at 2.17 Å, 2 Zr at 2.18 to 2.85 Å and 1 La at 2.52 Å. One La lies on a 7-fold site of Zr, with 7 O at 2.33 to 3.02 Å and 1 C at 2.52 Å. Those two atoms are 2.52 Å apart. Of the host's other atoms, these have drawn together: Zr–O from 3.23 to 2.48 Å.", "point_group": "C1", "atoms_Å": {"C#1": "0.000 0.000 0.000", "O#2": "0.504 -1.274 -0.452", "Hf#3": "-0.796 -0.234 -2.006", "Zr#4": "1.928 -0.042 1.023", "La#5": "-0.886 2.247 0.714", "Zr#6": "-1.046 -2.537 0.775"}, "largest_force_left_eV/Å": 0.01}, "electrons_in_r²SCAN": {"net_spin_μB": 1, "moments_in_the_atoms'_spheres_μB": {"C#1": 0.4, "O#2": 0.07}, "least_gap_within_one_spin_at_the_k_point_eV": 1.97, "energies_of_other_net_spins_above_it_unrelaxed_eV": {"3 μB": 3.47}}, "top_of_the_host's_phonon_bands_in_r²SCAN": "784 cm⁻¹, from the force constants of a perfect cell of 144 sites. Those lack the long-range field of the longest longitudinal optical waves, which may lie higher, or in a gap. Without that field a gap among the optical bands can also close, and a mode in it then isn't listed.", "local_modes": [{"r²SCAN_wavenumber_cm⁻¹": 934, "degeneracy": 1, "lies": "19% above the host's phonon bands", "motion": "It mainly stretches O#2–C#1.", "shares_of_its_kinetic_energy": {"C#1": 0.61, "O#2": 0.37}, "moves_for_a_longest_of_1": {"C#1": "-0.26 0.86 0.43", "O#2": "0.27 -0.58 -0.22"}, "changes_of_bonds_with_those_moves": {"C#1–O#2": 1.67, "C#1–Hf#3": 0.4, "C#1–La#5": -1.0, "C#1–Zr#6": 0.56}, "isotopes_in_r²SCAN": [{"change": "¹³C in place of ¹²C at C#1", "wavenumber_cm⁻¹": 912, "shift_cm⁻¹": -22.0}, {"change": "¹⁸O in place of ¹⁶O at O#2", "wavenumber_cm⁻¹": 915, "shift_cm⁻¹": -19.4}], "by_method_cm⁻¹": {"r²SCAN": 934, "HSE06": 985, "PBEsol": 957, "RPBE": 923}, "methods'_range_as_%_of_their_mean": 6.5}], "light_atoms_in_r²SCAN": [{"atom": "C#1", "neighbours_Å": {"O#2": 1.443, "Hf#3": 2.171, "Zr#4": 2.183, "La#5": 2.519, "Zr#6": 2.851}, "principal_axes": [{"axis": "-0.09 -0.72 -0.69", "force_constant_eV/Å²": 26.5, "own_wavenumber_cm⁻¹": 775, "quartiles_cm⁻¹": [560, 790, 930]}, {"axis": "0.76 -0.49 0.42", "force_constant_eV/Å²": 22.8, "own_wavenumber_cm⁻¹": 718, "quartiles_cm⁻¹": [650, 780, 780]}, {"axis": "-0.64 -0.48 0.60", "force_constant_eV/Å²": 7.0, "own_wavenumber_cm⁻¹": 398, "quartiles_cm⁻¹": [300, 400, 460]}]}], "bonds_by_method_Å": {"C#1–O#2": {"r²SCAN": 1.443, "HSE06": 1.427, "PBEsol": 1.427, "RPBE": 1.448}}, "host_crystal": {"primitive_cell_Å": ["0.0000 5.0511 0.0000", "-0.0077 0.0000 5.0781", "5.2654 0.0000 -0.0080"], "supercell_matrices": {"96 sites": [[0, 0, 2], [1, 2, 0], [-2, 0, 1]]}}, "run_times": ["r²SCAN relaxation, force constants and local modes, in VASP, in the small cell (96 atoms): 16,182 s on 16 vCPUs (AMD EPYC).", "HSE06 relaxation and displacements, in VASP, in the small cell (96 atoms): 16,960 s on 32 vCPUs (Intel Xeon).", "PBEsol relaxation and displacements, in VASP, in the small cell (96 atoms): 1,361 s on 16 vCPUs (AMD EPYC).", "RPBE relaxation and displacements, in VASP, in the small cell (96 atoms): 3,252 s on 16 vCPUs (AMD EPYC).", "r²SCAN single point at another spin, in VASP, in the small cell (96 atoms): 541 s on 16 vCPUs (Intel Xeon)."]}